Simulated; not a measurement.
{"series": "Si at the Σ5 (001) twist boundary of bcc metals", "what_changes": "the host", "about": "These values are gathered from the members' own records, and the series may have further members that aren't given here. A pair of members is compared in the methods that have both. The methods disagree on it if two put it in opposite orders, each by more than any stated margin, and it's otherwise too close to tell if one is within that margin. Signs are counted likewise. A percentage is null where the mean size is within the margin. Agreement between methods doesn't show that they're right.", "quantities": [{"quantity": "segregation energy, in eV: the guest's lowest form at the boundary less its lowest in the bulk, so negative where it's bound", "methods_and_checks": ["r²SCAN relaxations, from a learned potential's search, with the other methods as single points on those structures, scaled to their own lattices. They're at 0 K, with one guest in a small periodic cell. In our tests on 14 cases in metals, twice the area moved the lowest segregation energy by 0.04 eV on average (6% of the mean size, and at most 0.20 eV), and the change in the work of separation by 0.05 eV on average (5% of the mean size, and at most 0.39 eV). Harder searches on other potentials found a form over 0.05 eV lower, in the bulk or at the boundary, in none of 40 random cases, and on the faces in 1 of 40. This sort missed its lab check, of segregation energies in metals. Differences between guests' enthalpies in one metal were off by 0.43 eV, or 139% of their measured size. The median of three of our higher-energy boundaries stood for a polycrystal. Ours is the lowest site's energy at 0 K, while a measurement is made hot, and averages over many sites."], "members": [{"member": "Mo", "r²SCAN": -0.97, "PBEsol": -0.8, "RPBE": -0.87}, {"member": "W", "r²SCAN": -1.63, "PBEsol": -1.41, "RPBE": -1.46}], "agreement": {"margin": 0.05, "all methods": {"on_each_member's_sign": {"agree": 2, "disagree": 0}, "on_each_pair's_order": {"agree": 1, "disagree": 0}}, "PBEsol against r²SCAN": {"on_each_member's_sign": {"agree": 2, "disagree": 0}, "on_each_pair's_order": {"agree": 1, "disagree": 0}, "mean_difference": 0.195, "mean_absolute_difference_as_percent_of_the_mean_size": 15.0, "mean_absolute_difference_in_changes_between_members_as_percent_of_their_mean_size": 7.6}, "RPBE against r²SCAN": {"on_each_member's_sign": {"agree": 2, "disagree": 0}, "on_each_pair's_order": {"agree": 1, "disagree": 0}, "mean_difference": 0.135, "mean_absolute_difference_as_percent_of_the_mean_size": 10.4, "mean_absolute_difference_in_changes_between_members_as_percent_of_their_mean_size": 10.6}}}, {"quantity": "change in the ideal work of separation, in eV for each guest, when the boundary is parted into two free faces, with the guest in its lowest form on or just under either face", "methods_and_checks": ["r²SCAN relaxations, from a learned potential's search, with the other methods as single points on those structures, scaled to their own lattices. They're at 0 K, with one guest in a small periodic cell. In our tests on 14 cases in metals, twice the area moved the lowest segregation energy by 0.04 eV on average (6% of the mean size, and at most 0.20 eV), and the change in the work of separation by 0.05 eV on average (5% of the mean size, and at most 0.39 eV). Harder searches on other potentials found a form over 0.05 eV lower, in the bulk or at the boundary, in none of 40 random cases, and on the faces in 1 of 40. This sort passed its lab check, of the sign of a guest's effect on cohesion in metals. Most of those measurements are loose, and the size of the change is unchecked."], "members": [{"member": "Mo", "note": "The host's moves on the faces count from a stored cell, which moves by up to 0.5 Å with no guest.", "r²SCAN": -0.9, "PBEsol": -0.94, "RPBE": -0.83}, {"member": "W", "r²SCAN": -1.34, "PBEsol": -1.31, "RPBE": -1.25}], "agreement": {"margin": 0.05, "all methods": {"on_each_member's_sign": {"agree": 2, "disagree": 0}, "on_each_pair's_order": {"agree": 1, "disagree": 0}}, "PBEsol against r²SCAN": {"on_each_member's_sign": {"agree": 2, "disagree": 0}, "on_each_pair's_order": {"agree": 1, "disagree": 0}, "mean_difference": -0.005, "mean_absolute_difference_as_percent_of_the_mean_size": 3.1, "mean_absolute_difference_in_changes_between_members_as_percent_of_their_mean_size": 15.9}, "RPBE against r²SCAN": {"on_each_member's_sign": {"agree": 2, "disagree": 0}, "on_each_pair's_order": {"agree": 1, "disagree": 0}, "mean_difference": 0.08, "mean_absolute_difference_as_percent_of_the_mean_size": 7.1, "mean_absolute_difference_in_changes_between_members_as_percent_of_their_mean_size": 4.5}}}]}